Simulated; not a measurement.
{"material": "amorphous Y₄₃Si₃₇Mg₂₀ oxide", "family": "silicate, aluminate and oxynitride glasses", "design": {"Al": 0, "Mg": 20, "Sr": 0, "La": 0, "Y": 43, "Sc": 0, "Ta": 0, "Ti": 0, "nitrogen": 0}, "nominal_atomic_percent": {"Y": 16.63, "Si": 14.31, "Mg": 7.74, "O": 61.31}, "method": "One small cell of this glass, which a learned potential quenched from the melt. r²SCAN in the DFT code relaxed the atoms without spin, in a cell whose volume the potential had set, and HSE06 was run on the result. A gap lies between a cell's highest filled and lowest empty levels at Γ, so tail and defect states count. The formation energy is from the elements' crystals and O₂ and N₂ molecules, with no correction. The quench is many orders of magnitude faster than any real melt's, and the glass has no hydrogen or pores, so a deposited film may be denser or lighter. This composition may crystallise or unmix when it is really melted.", "check_against_measurements": "None of these values has been checked against measurements.", "atoms_in_the_cell": {"Mg": 6, "O": 51, "Si": 12, "Y": 14}, "shows_crystalline_order": false, "formation_energy_ev_per_atom": -3.324, "r2scan_gap_ev": 4.553, "hse06_gap_ev": 5.556, "relaxation": {"converged": true, "steps": 7, "energy_change_ev": -0.093, "largest_force_left_ev_per_angstrom": 0.05}, "structure_from_the_learned_potential": {"cubic_cell_side_angstrom": 10.27, "positions_angstrom": {"Mg": [[1.137, 3.73, 9.862], [6.344, 2.813, 0.784], [5.214, 9.943, 9.086], [0.293, 9.822, 1.681], [9.394, 2.585, 1.961], [4.792, 0.064, 2.025]], "O": [[4.605, 3.49, 1.463], [6.446, 3.493, 9.239], [10.062, 4.037, 3.572], [2.536, 7.241, 4.337], [3.109, 10.0, 8.961], [7.677, 3.954, 2.046], [2.04, 4.001, 1.414], [6.458, 2.877, 6.295], [4.673, 1.513, 3.562], [9.62, 9.029, 3.303], [6.401, 0.335, 5.706], [8.759, 2.018, 4.696], [7.426, 6.175, 6.758], [9.61, 2.954, 10.226], [0.83, 6.367, 0.555], [2.597, 4.015, 4.077], [3.349, 2.663, 6.3], [1.094, 10.083, 7.171], [9.458, 7.554, 8.891], [2.109, 7.679, 8.139], [6.191, 4.947, 4.503], [4.868, 8.169, 10.065], [3.465, 5.041, 9.717], [9.007, 6.449, 2.406], [7.645, 1.433, 2.188], [0.018, 5.1, 8.635], [0.573, 1.322, 2.585], [4.205, 8.92, 3.262], [6.95, 9.04, 8.386], [10.114, 6.773, 4.606], [7.511, 7.654, 4.19], [5.328, 7.133, 5.532], [6.517, 6.263, 1.54], [8.105, 1.336, 7.721], [9.246, 4.173, 6.243], [5.246, 1.182, 7.796], [1.854, 8.434, 2.074], [8.457, 5.725, 0.071], [2.139, 10.014, 4.342], [2.404, 2.287, 9.295], [0.908, 2.562, 5.487], [3.579, 9.062, 6.605], [1.843, 4.997, 6.37], [4.86, 5.177, 6.954], [6.014, 0.766, 0.405], [3.136, 0.716, 1.078], [6.525, 9.12, 1.95], [9.135, 8.969, 6.341], [0.844, 0.056, 10.053], [3.548, 6.05, 1.885], [8.515, 9.724, 0.438]], "Si": [[2.287, 0.811, 9.953], [2.225, 3.611, 5.611], [7.917, 5.48, 1.633], [9.027, 7.561, 3.666], [2.36, 9.245, 7.677], [3.556, 4.633, 1.033], [9.931, 6.257, 9.743], [7.297, 0.131, 1.289], [2.609, 8.663, 3.512], [6.654, 1.409, 6.956], [6.074, 5.666, 5.963], [9.743, 3.289, 4.98]], "Y": [[7.037, 8.517, 6.25], [9.362, 9.809, 8.502], [2.876, 7.44, 0.137], [4.093, 0.661, 5.515], [6.977, 7.833, 10.205], [4.495, 3.399, 8.229], [6.627, 2.74, 4.047], [2.576, 2.207, 2.686], [8.45, 3.492, 8.49], [1.302, 5.692, 3.008], [10.256, 0.179, 4.99], [3.27, 6.717, 6.39], [9.742, 6.292, 6.697], [5.494, 7.117, 3.242]]}}, "structure_relaxed_by_dft": {"cubic_cell_side_angstrom": 10.27, "positions_angstrom": {"Mg": [[1.141, 3.717, 9.878], [6.352, 2.798, 0.787], [5.23, 9.958, 9.09], [0.251, 9.818, 1.639], [9.364, 2.582, 1.978], [4.762, 0.095, 2.022]], "O": [[4.647, 3.493, 1.472], [6.453, 3.493, 9.248], [10.099, 4.017, 3.521], [2.511, 7.277, 4.339], [3.126, 10.007, 8.979], [7.698, 3.949, 2.045], [2.05, 3.943, 1.433], [6.445, 2.879, 6.279], [4.656, 1.515, 3.594], [9.631, 8.989, 3.283], [6.402, 0.341, 5.716], [8.769, 2.034, 4.674], [7.426, 6.183, 6.751], [9.614, 2.942, 10.249], [0.83, 6.304, 0.548], [2.613, 4.061, 4.097], [3.347, 2.683, 6.305], [1.103, 10.065, 7.174], [9.463, 7.553, 8.905], [2.133, 7.684, 8.161], [6.207, 4.95, 4.502], [4.872, 8.189, 10.082], [3.461, 5.02, 9.751], [9.0, 6.45, 2.388], [7.614, 1.44, 2.193], [10.269, 5.089, 8.628], [0.481, 1.267, 2.636], [4.206, 8.918, 3.238], [6.951, 9.041, 8.384], [10.104, 6.739, 4.6], [7.519, 7.647, 4.192], [5.325, 7.128, 5.512], [6.511, 6.256, 1.532], [8.092, 1.345, 7.738], [9.258, 4.18, 6.195], [5.257, 1.199, 7.8], [1.865, 8.45, 2.048], [8.448, 5.707, 0.062], [2.166, 10.056, 4.298], [2.42, 2.295, 9.296], [0.93, 2.574, 5.433], [3.586, 9.069, 6.615], [1.844, 5.017, 6.394], [4.874, 5.18, 6.955], [6.008, 0.749, 0.413], [3.087, 0.764, 1.112], [6.531, 9.111, 1.959], [9.127, 8.97, 6.323], [0.838, 0.09, 10.048], [3.544, 6.024, 1.894], [8.513, 9.736, 0.453]], "Si": [[2.291, 0.822, 9.955], [2.23, 3.64, 5.621], [7.912, 5.477, 1.627], [9.028, 7.531, 3.664], [2.377, 9.248, 7.697], [3.56, 4.59, 1.062], [9.925, 6.239, 9.736], [7.286, 0.13, 1.303], [2.612, 8.683, 3.486], [6.658, 1.423, 6.949], [6.08, 5.671, 5.954], [9.758, 3.296, 4.939]], "Y": [[7.037, 8.53, 6.256], [9.369, 9.815, 8.482], [2.903, 7.388, 0.137], [4.1, 0.691, 5.548], [6.993, 7.827, 10.204], [4.502, 3.407, 8.251], [6.602, 2.769, 4.046], [2.477, 2.168, 2.762], [8.459, 3.487, 8.519], [1.315, 5.677, 2.999], [10.247, 0.185, 4.899], [3.282, 6.734, 6.379], [9.734, 6.273, 6.688], [5.526, 7.145, 3.231]]}}, "run_times": ["a learned potential's quench at 7 K/ps in LAMMPS, 4 melts to a run, 4 runs (398 atoms): 2,809 to 4,718 s each on 4 vCPUs (AMD EPYC, Intel Xeon).", "a learned potential's quench of 6 small cells in LAMMPS (83 atoms): 257 s on 4 vCPUs (AMD EPYC).", "r²SCAN relaxation, 6 runs (78 to 83 atoms): 19 to 71 s each on 16 vCPUs (AMD EPYC).", "r²SCAN single point, 6 runs (78 to 83 atoms): 5 to 14 s each on 16 vCPUs (AMD EPYC, Intel Xeon).", "HSE06 single point, 6 runs (78 to 83 atoms): 12 to 22 s each on 16 vCPUs (AMD EPYC, Intel Xeon)."]}